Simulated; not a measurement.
{"formula": "BaAl4O7", "space_group": "C2/c", "property": "Raman spectrum", "method": {"name": "harmonic modes at Γ, from force constants, Born charges and Raman tensors by perturbation theory in r²SCAN, with Placzek's formula for a powder's areas at 532 nm and 300 K, off resonance", "program": "The DFT code, with our own scripts for the modes, their symmetries and their areas", "known_error": "In our tests on 40 insulators, half of 110 measured Raman lines were met within 1.4%, and nine in ten within 7%; the line of largest area was the one that is measured strongest in 8 of 10 crystals (whose spectra we took from memory), and no efficiency was set against a measured one."}, "notes": ["Strongest means of largest area. Widths aren't calculated, and a narrow line may stand taller.", "Only a few kinds of bond are examined in naming a mode's motion, so it may also stretch others.", "The remaining notes are on the crystal's structure and ground state.", "The gap in r²SCAN is typically 20 to 30% too narrow, by our tests."], "caution": "Some of these results are doubtful; see the notes after them.", "structure": {"cell": {"a": 13.201, "b": 9.247, "c": 5.614, "beta": 104.46}, "sites": [["Ba", "4e", 0, 0.1977, 0.25], ["Al", "8f", 0.1239, 0.4351, 0.7849], ["Al", "8f", 0.1736, 0.085, 0.7943], ["O", "4e", 0, 0.4934, 0.25], ["O", "8f", 0.1246, 0.0287, 0.0413], ["O", "8f", 0.1336, 0.2582, 0.6976], ["O", "8f", 0.1878, 0.4488, 0.1092]], "relaxed_in": "r²SCAN", "starting_structure": "a guess, made by putting other elements into another crystal's structure, and relaxing or resizing it with learned potentials"}, "values": {"lines_allowed_by_symmetry": 36, "strongest_line_cm-1": 386, "strongest_line_percent_of_area": 13, "strongest_line_efficiency_1e-9_per_cm_per_sr": 7.4, "total_efficiency_1e-9_per_cm_per_sr": 58, "lines": [{"frequency_cm-1": 71, "symmetry": "Bg", "area_percent_of_strongest": 8, "kinetic_energy_and_motion": "Ba 90%"}, {"frequency_cm-1": 92, "symmetry": "Bg", "area_percent_of_strongest": 31, "kinetic_energy_and_motion": "Ba 74%, O 20%"}, {"frequency_cm-1": 98, "symmetry": "Ag", "area_percent_of_strongest": 12, "kinetic_energy_and_motion": "Ba 86%"}, {"frequency_cm-1": 129, "symmetry": "Ag", "area_percent_of_strongest": 41, "kinetic_energy_and_motion": "O 55%, Al 45%"}, {"frequency_cm-1": 130, "symmetry": "Bg", "area_percent_of_strongest": 22, "kinetic_energy_and_motion": "O 50%, Ba 31%, Al 19%"}, {"frequency_cm-1": 157, "symmetry": "Ag", "area_percent_of_strongest": 33, "kinetic_energy_and_motion": "O 66%, Al 32%"}, {"frequency_cm-1": 186, "symmetry": "Bg", "area_percent_of_strongest": 50, "kinetic_energy_and_motion": "Al 51%, O 47%"}, {"frequency_cm-1": 189, "symmetry": "Ag", "area_percent_of_strongest": 19, "kinetic_energy_and_motion": "O 73%, Al 25%"}, {"frequency_cm-1": 217, "symmetry": "Ag", "area_percent_of_strongest": 69, "kinetic_energy_and_motion": "O 52%, Al 42%"}, {"frequency_cm-1": 231, "symmetry": "Bg", "area_percent_of_strongest": 1, "kinetic_energy_and_motion": "O 76%, Al 23%"}, {"frequency_cm-1": 239, "symmetry": "Bg", "area_percent_of_strongest": "<1", "kinetic_energy_and_motion": "O 64%, Al 35%"}, {"frequency_cm-1": 255, "symmetry": "Ag", "area_percent_of_strongest": 87, "kinetic_energy_and_motion": "O 56%, Al 41%"}, {"frequency_cm-1": 265, "symmetry": "Ag", "area_percent_of_strongest": 17, "kinetic_energy_and_motion": "O 75%, Al 24%"}, {"frequency_cm-1": 308, "symmetry": "Bg", "area_percent_of_strongest": "<1", "kinetic_energy_and_motion": "O 65%, Al 35%"}, {"frequency_cm-1": 332, "symmetry": "Ag", "area_percent_of_strongest": 34, "kinetic_energy_and_motion": "O 83%, Al 16%"}, {"frequency_cm-1": 341, "symmetry": "Bg", "area_percent_of_strongest": "<1", "kinetic_energy_and_motion": "O 75%, Al 25%"}, {"frequency_cm-1": 374, "symmetry": "Bg", "area_percent_of_strongest": 2, "kinetic_energy_and_motion": "O 67%, Al 33%"}, {"frequency_cm-1": 380, "symmetry": "Bg", "area_percent_of_strongest": 15, "kinetic_energy_and_motion": "O 70%, Al 30%"}, {"frequency_cm-1": 386, "symmetry": "Ag", "area_percent_of_strongest": 100, "kinetic_energy_and_motion": "O 69%, Al 31%"}, {"frequency_cm-1": 419, "symmetry": "Ag", "area_percent_of_strongest": 18, "kinetic_energy_and_motion": "O 67%, Al 33%"}, {"frequency_cm-1": 420, "symmetry": "Bg", "area_percent_of_strongest": "<1", "kinetic_energy_and_motion": "O 70%, Al 30%"}, {"frequency_cm-1": 551, "symmetry": "Ag", "area_percent_of_strongest": 18, "kinetic_energy_and_motion": "O 57%, Al 43%"}, {"frequency_cm-1": 555, "symmetry": "Bg", "area_percent_of_strongest": "<1", "kinetic_energy_and_motion": "Al 59%, O 41%"}, {"frequency_cm-1": 603, "symmetry": "Bg", "area_percent_of_strongest": 11, "kinetic_energy_and_motion": "Al 68%, O 32%"}, {"frequency_cm-1": 639, "symmetry": "Ag", "area_percent_of_strongest": 23, "kinetic_energy_and_motion": "Al 82%, O 18%; stretches Al–O"}, {"frequency_cm-1": 643, "symmetry": "Bg", "area_percent_of_strongest": 11, "kinetic_energy_and_motion": "Al 77%, O 23%; stretches Al–O"}, {"frequency_cm-1": 658, "symmetry": "Ag", "area_percent_of_strongest": 62, "kinetic_energy_and_motion": "Al 72%, O 28%; stretches Al–O"}, {"frequency_cm-1": 679, "symmetry": "Ag", "area_percent_of_strongest": 20, "kinetic_energy_and_motion": "O 74%, Al 26%; stretches Al–O"}, {"frequency_cm-1": 704, "symmetry": "Bg", "area_percent_of_strongest": 6, "kinetic_energy_and_motion": "O 81%, Al 18%; stretches Al–O"}, {"frequency_cm-1": 738, "symmetry": "Bg", "area_percent_of_strongest": 18, "kinetic_energy_and_motion": "O 75%, Al 25%; stretches Al–O"}, {"frequency_cm-1": 773, "symmetry": "Ag", "area_percent_of_strongest": 21, "kinetic_energy_and_motion": "O 70%, Al 30%; stretches Al–O"}, {"frequency_cm-1": 831, "symmetry": "Ag", "area_percent_of_strongest": 8, "kinetic_energy_and_motion": "O 72%, Al 28%; stretches Al–O"}, {"frequency_cm-1": 869, "symmetry": "Bg", "area_percent_of_strongest": "<1", "kinetic_energy_and_motion": "O 82%, Al 18%; stretches Al–O"}, {"frequency_cm-1": 893, "symmetry": "Bg", "area_percent_of_strongest": 1, "kinetic_energy_and_motion": "O 79%, Al 21%; stretches Al–O"}, {"frequency_cm-1": 935, "symmetry": "Bg", "area_percent_of_strongest": 6, "kinetic_energy_and_motion": "O 76%, Al 24%; stretches Al–O"}, {"frequency_cm-1": 961, "symmetry": "Ag", "area_percent_of_strongest": 6, "kinetic_energy_and_motion": "O 76%, Al 24%; stretches Al–O"}], "optical_modes_by_where_symmetry_allows_them": {"Raman": "17Ag + 19Bg", "infrared": "16Au + 17Bu"}, "mean_electronic_permittivity": 2.72}, "ground_state": {"method": "r²SCAN", "program": "dft", "energy_above_hull_meV_per_atom": 17, "magnetic_order": "none"}, "notes_on_the_results": {"notes": ["The line at 255 cm⁻¹ is 87% as strong as the strongest, so a small error could make them change places.", "In the vibration at 386 cm⁻¹, with the largest move of an atom taken as 0.1 Å, the first-order changes of length include 0.00 to +0.04 Å for Al–O (1.72 to 1.81 Å long, and changing most at 1.81) and −0.10 to −0.01 Å for Ba–O (2.73 to 2.90 Å long, and changing most at 2.73).", "For the three strongest lines, the sites with at least 15% of the kinetic energy are: O4 (23%), O2 (23%), O1 (17%) and Al1 (16%) in the Ag line at 386 cm⁻¹; Al2 (26%), O4 (20%), O3 (18%), O2 (16%) and Al1 (15%) in the Ag line at 255 cm⁻¹; Al1 (31%) and O3 (20%) in the Ag line at 217 cm⁻¹. An element's sites are numbered in the structure's order.", "A separate calculation of its harmonic spectrum, by frozen waves, found no imaginary mode at its own wavevectors."]}, "run_times": {"this_property": ["r²SCAN DFPT Γ-point phonons, permittivity and Born charges with their ground state (24 atoms, 32 k-points, further k-points of its own for the field's response): 46 s on 16 vCPUs (AMD EPYC).", "r²SCAN DFPT Raman tensors and χ⁽²⁾ with their ground state (24 atoms, 12 k-points, 45-point k-mesh for the density and further k-points of its own for the field's response): 77 s on 16 vCPUs (AMD EPYC).", "Together these used 33 vCPU-minutes."]}}